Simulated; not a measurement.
{"material": "R-3m LiPb(01-12) on F-43m ScNiSb(110)", "family": "metals on semiconductors and insulators", "design": {"substrate": "ScNiSb", "film": "LiPb", "fit": 1}, "method": "One abrupt interface between two stoichiometric slabs in vacuum, at 0 K, with the film strained to the substrate. Indices are on the axes of each space group's standard setting. Each crystal was relaxed beforehand in r²SCAN+rVV10 in VASP. The learned potential PET-MAD ranked its faces and endings, and with D3 chose the arrangement, and but for magnetic metals and some other magnets set the film's thinning and inner displacements and each slab's far face, which DFT holds as they are. r²SCAN+rVV10 in our DFT code (PAW, 480 eV, dipole correction) relaxed up to 6 Å on each side of the interface, and the same atoms of each slab alone, for up to three pairs of endings. The values are those of the pair with the highest work of separation less the cost of its two cuts, which is the potential's less what the bare slabs gain in DFT. Band edges are those of the unstrained bulk crystals in HSE06, plus any spin–orbit shift from r²SCAN in VASP, lined up by the atoms' potentials in each slab's middle, and followed to the interface along any field there.", "check_against_measurements": {"summary": "The barriers were compared with published measurements on 249 pairs, whatever face was measured and with a pair's two barriers related by its measured gap, and were 0.45 eV off for electrons and 0.53 for holes (root mean square), with the largest misses on wide gaps. Their differences between two substrates under one metal beat predicting none, though for electrons only narrowly without the gaps of over 5 eV, but those between two metals on one substrate didn't: they were 0.44 eV off against 0.38, though 70% of those measured at 0.2 eV or more had the right sign. The works were compared with those of 62 pairs, mostly from liquid drops on ceramics or glass and then raised by 28% (the median by which the solid metals' calculated surface energies exceed their liquids' measured surface tensions), and were 0.76 J/m² too high on average, most of all on nitrides, SiC and diamond, and their differences were worse than predicting none (1.04 against 0.54 J/m²). The dipole is unchecked. Where two metals' barriers were calculated to differ by 0.65 eV or more, the measured difference was typically a third of that, so a ranking of metals is the calculation's, and may not hold in real contacts. The 25 electron barriers that were calculated at 0.6 eV or less, with 1.5 eV or more for holes, were 0.5 eV too low on average. About a fifth of the library was added after this comparison: most of its magnets, ordered alloys and semimetals, every crystal of over 24 atoms, and those with Pr, Nd or a noble gas. Eleven electron barriers with those metals, seven of them Cr's, were then 0.77 eV off, or 0.43 without Cr on BN, which was 2.2 eV too low. Three more were stopped unfinished.", "properties": {"electron barrier": {"bar": "missed, with an error in a change of substrate of 0.63 eV, against a bar of 0.40 and 1.31 for predicting no change", "least_change_taken_as_resolved": "0.65 eV"}, "hole barrier": {"bar": "missed, with an error in a change of substrate of 0.80 eV, against a bar of 0.40 and 1.71 for predicting no change", "least_change_taken_as_resolved": "0.8 eV"}}, "failed": {"a barrier's change between two metals on one substrate": "an error of 0.44 eV, against a bar of 0.40 and 0.38 for predicting no change", "work of separation": "an error in a change of 1.04 J/m², against a bar of 0.45 and 0.54 for predicting no change"}}, "known_limit": "Against measurements of liquid metals on crystals with a gap, this method's works of separation did worse than predicting no change. They are those of ideal, clean faces, and can be many times the measured ones, above all on diamond, SiC and nitrides. Our DFT code often warns that a k-mesh, which is shifted off Γ, lacks the crystal's symmetry. For 107 bulk crystals with that warning, the HSE06 gaps were within 0.1 eV of VASP's. Its effect on the slabs is untested.", "warnings": ["Nothing tests how far the two crystals would react in time, or whether this interface could be grown. Other faces, endings or oxygen contents can give very different values."], "caution": "Some of these results are doubtful; see the notes after them.", "substrate": {"formula": "ScNiSb", "space_group": "F-43m", "lattice_lengths_A": [6.066, 6.066, 6.066], "face": "(110)", "cells_in_the_ending": 1, "outer_planes_before_relaxing": "ScNiSb, ScNiSb at 2.1 Å", "on_the_relaxed_bare_face": "each element's outermost atom lies at a depth of 0.0 Å for Sb, 0.2 Å for Sc and 0.3 Å for Ni", "hse06_gap_eV": 0.36, "r2scan_rvv10_gap_without_spin_orbit_coupling_eV": 0.35, "spin_orbit_coupling_included": true, "bare_ionisation_energy_eV": 4.02, "bare_electron_affinity_eV": 3.66}, "film": {"formula": "LiPb", "space_group": "R-3m", "lattice_lengths_A": [4.973, 4.973, 6.115], "face": "(01-12)", "cells_in_the_ending": 1, "outer_planes_before_relaxing": "LiPb, LiPb at 2.5 Å", "on_the_relaxed_bare_face": "each element's outermost atom lies at a depth of 0.0 Å for Li and 0.0 Å for Pb", "note": "The lattice lengths are the unstrained crystal's, and the bare levels the strained film's.", "bare_work_function_eV": 3.84}, "fit": "3 cells of LiPb(01-12) on 2 of ScNiSb(110), with [2-201] along [001], in 52.0 Å² and 96 atoms; the film is strained by −0.4% and −0.5% in the plane and +0.6% along its normal", "values": {"electron_barrier_eV": 0.29, "hole_barrier_eV": 0.07, "work_of_separation_J_per_m2": 1.53, "shortest_distance_across_A": 2.7, "interface_dipole_eV": -0.11}, "standard_errors": {}, "definitions": {"electron_barrier_eV": "The substrate's conduction edge less the Fermi level.", "hole_barrier_eV": "The Fermi level less the substrate's valence edge.", "work_of_separation_J_per_m2": "The energy to part the interface into two relaxed slabs, with the film still strained.", "shortest_distance_across_A": "The shortest distance between an atom of the substrate and one of the film.", "interface_dipole_eV": "How far joining raises the film's levels against the substrate's, from where a common vacuum level puts them."}, "search": ["the learned potential PET-MAD, with D3's dispersion, relaxed 32 placings, and has a work of separation of 1.63 J/m² for this one", "ScNiSb ends, before relaxing and in one cell of its face, in ScNiSb, ScNiSb at 2.1 Å", "LiPb ends, before relaxing and in one cell of its face, in LiPb, LiPb at 2.5 Å"], "other_endings": [], "bonding": "shortest distance across 2.70 Å (Pb–Ni, the film's atom first); contacts within 1.17 times their covalent radii and 0.7 Å of both atoms' shortest: Pb–Ni 3.8 per nm² at 2.70–2.75 Å, Li–Sb 5.8 per nm² at 2.72–2.94 Å, Li–Ni 3.8 per nm² at 2.75–2.80 Å, Pb–Sc 5.8 per nm² at 2.99–3.10 Å, Li–Sc 1.9 per nm² at 3.11 Å, Pb–Sb 1.9 per nm² at 3.25 Å", "structure": {"cell_A": [[0.0, 6.066, 0.0], [-8.578, 0.0, 0.0], [0.0, 0.0, 48.0]], "symbols": "Sc Ni Sb Sc Ni Sb Sc Ni Sb Sc Ni Sb Sc Ni Sb Sc Ni Sb Sc Ni Sb Sc Ni Sb Sc Ni Sb Sc Ni Sb Sc Ni Sb Sc Ni Sb Sc Ni Sb Sc Ni Sb Sc Ni Sb Sc Ni Sb Sc Ni Sb Sc Ni Sb Sc Ni Sb Sc Ni Sb Sc Ni Sb Sc Ni Sb Li Pb Li Pb Li Pb Li Pb Li Pb Li Pb Li Pb Li Pb Li Pb Li Pb Li Pb Li Pb Li Pb Li Pb Li Pb", "substrate_atoms": 66, "positions_from_the_learned_potential_A": [[-4.29, 6.03, 7.19], [-2.14, 4.45, 7.29], [-4.29, 3.01, 6.99], [-2.14, 3.03, 9.24], [-4.29, 1.51, 9.29], [-2.15, 0.01, 9.27], [-4.29, 0.0, 11.41], [-2.15, 4.55, 11.41], [-4.29, 3.03, 11.41], [-2.14, 3.03, 13.53], [-4.29, 1.52, 13.53], [-2.14, 0.0, 13.53], [-4.29, 6.07, 15.68], [-2.14, 4.55, 15.68], [-4.29, 3.03, 15.68], [-2.14, 3.03, 17.82], [-4.29, 1.52, 17.82], [-2.14, 0.0, 17.82], [-4.29, 0.0, 19.97], [-2.14, 4.55, 19.97], [-4.29, 3.03, 19.97], [-2.14, 3.03, 22.11], [-4.29, 1.52, 22.11], [-2.14, 0.0, 22.11], [-4.29, 6.06, 24.24], [-2.14, 4.54, 24.23], [-4.29, 3.04, 24.23], [-2.15, 3.02, 26.37], [-4.3, 1.51, 26.33], [-2.14, 6.06, 26.38], [-4.29, 0.07, 28.48], [-2.12, 4.53, 28.47], [-4.3, 3.08, 28.45], [-8.58, 6.03, 7.19], [-6.43, 4.45, 7.29], [-8.58, 3.01, 6.99], [-6.43, 3.03, 9.24], [-0.0, 1.51, 9.29], [-6.43, 0.01, 9.27], [-8.58, 0.0, 11.41], [-6.43, 4.55, 11.41], [-0.0, 3.03, 11.41], [-6.43, 3.03, 13.53], [0.0, 1.52, 13.53], [-6.43, 0.0, 13.53], [0.0, 6.07, 15.68], [-6.43, 4.55, 15.68], [0.0, 3.03, 15.68], [-6.43, 3.03, 17.82], [0.0, 1.52, 17.82], [-6.43, 0.0, 17.82], [0.0, 0.0, 19.97], [-6.43, 4.55, 19.97], [0.0, 3.03, 19.97], [-6.43, 3.03, 22.11], [0.0, 1.52, 22.11], [-6.43, 0.0, 22.11], [-8.58, 6.06, 24.25], [-6.44, 4.55, 24.24], [-8.58, 3.03, 24.24], [-6.43, 3.02, 26.38], [-8.58, 1.5, 26.37], [-6.44, 6.05, 26.39], [-0.0, 0.0, 28.54], [-6.46, 4.55, 28.52], [-8.57, 3.06, 28.49], [-5.42, 2.63, 41.01], [-5.42, 5.67, 41.0], [-3.98, 4.66, 38.47], [-6.84, 3.65, 38.55], [-5.41, 2.62, 36.02], [-5.41, 5.66, 36.02], [-3.96, 4.83, 33.32], [-6.73, 3.75, 33.56], [-5.97, 2.71, 30.57], [-6.03, 5.75, 30.93], [-8.28, 4.65, 41.01], [-8.28, 1.62, 41.0], [-6.84, 0.61, 38.47], [-1.12, 5.67, 38.55], [-8.27, 4.65, 36.02], [-8.27, 1.61, 36.02], [-6.72, 0.74, 33.56], [-1.1, 5.68, 33.73], [-8.55, 4.33, 31.19], [-0.02, 1.46, 31.27], [-2.56, 0.61, 41.01], [-2.56, 3.64, 41.0], [-1.12, 2.63, 38.47], [-3.98, 1.62, 38.55], [-2.55, 0.6, 36.02], [-2.55, 3.64, 36.02], [-1.05, 2.7, 33.6], [-3.88, 1.8, 33.47], [-2.53, 2.66, 30.47], [-2.52, 5.69, 30.85]], "relaxed_positions_A": [[-4.29, 6.03, 7.19], [-2.14, 4.45, 7.29], [-4.29, 3.01, 6.99], [-2.14, 3.03, 9.24], [-4.29, 1.51, 9.29], [-2.15, 0.01, 9.27], [-4.29, 0.0, 11.41], [-2.15, 4.55, 11.41], [-4.29, 3.03, 11.41], [-2.14, 3.03, 13.53], [-4.29, 1.52, 13.53], [-2.14, 0.0, 13.53], [-4.29, 6.07, 15.68], [-2.14, 4.55, 15.68], [-4.29, 3.03, 15.68], [-2.14, 3.03, 17.82], [-4.29, 1.52, 17.82], [-2.14, 0.0, 17.82], [-4.29, 0.0, 19.97], [-2.14, 4.55, 19.97], [-4.29, 3.03, 19.97], [-2.14, 3.03, 22.11], [-4.29, 1.52, 22.11], [-2.14, 0.0, 22.11], [-4.29, 6.06, 24.25], [-2.14, 4.55, 24.25], [-4.29, 3.03, 24.24], [-2.15, 3.03, 26.39], [-4.29, 1.5, 26.34], [-2.13, 6.07, 26.4], [-4.3, 0.05, 28.49], [-2.12, 4.56, 28.51], [-4.29, 3.06, 28.46], [-8.58, 6.03, 7.19], [-6.43, 4.45, 7.29], [-8.58, 3.01, 6.99], [-6.43, 3.03, 9.24], [-0.0, 1.51, 9.29], [-6.43, 0.01, 9.27], [-8.58, 0.0, 11.41], [-6.43, 4.55, 11.41], [-0.0, 3.03, 11.41], [-6.43, 3.03, 13.53], [0.0, 1.52, 13.53], [-6.43, 0.0, 13.53], [0.0, 6.07, 15.68], [-6.43, 4.55, 15.68], [0.0, 3.03, 15.68], [-6.43, 3.03, 17.82], [0.0, 1.52, 17.82], [-6.43, 0.0, 17.82], [0.0, 0.0, 19.97], [-6.43, 4.55, 19.97], [0.0, 3.03, 19.97], [-6.43, 3.03, 22.11], [0.0, 1.52, 22.11], [-6.43, 0.0, 22.11], [-8.58, 6.07, 24.26], [-6.44, 4.55, 24.25], [-8.58, 3.04, 24.25], [-6.42, 3.04, 26.39], [-8.58, 1.51, 26.4], [-6.44, 6.08, 26.4], [0.0, 0.02, 28.57], [-6.45, 4.58, 28.54], [-8.57, 3.09, 28.52], [-5.43, 2.62, 41.06], [-5.43, 5.66, 41.05], [-3.99, 4.65, 38.52], [-6.85, 3.64, 38.6], [-5.42, 2.61, 36.07], [-5.42, 5.65, 36.07], [-4.0, 4.76, 33.4], [-6.79, 3.72, 33.53], [-5.95, 2.73, 30.59], [-6.0, 5.76, 30.98], [-8.29, 4.64, 41.06], [-8.29, 1.61, 41.05], [-6.85, 0.6, 38.52], [-1.13, 5.66, 38.6], [-8.28, 4.64, 36.07], [-8.28, 1.6, 36.07], [-6.71, 0.71, 33.62], [-1.16, 5.62, 33.74], [-8.57, 4.37, 31.16], [0.02, 1.45, 31.33], [-2.57, 0.6, 41.06], [-2.57, 3.63, 41.05], [-1.13, 2.62, 38.52], [-3.99, 1.61, 38.6], [-2.56, 0.59, 36.07], [-2.56, 3.63, 36.07], [-1.05, 2.68, 33.65], [-3.87, 1.73, 33.34], [-2.51, 2.7, 30.5], [-2.56, 5.73, 30.89]], "largest_force_eV_per_A": 0.025}, "notes_on_the_results": {"warnings": ["The joined cell has rearranged, moving an atom of Li in LiPb by 2.2 Å, and another search could end elsewhere."]}, "run_times": ["structure search with the learned potential PET-MAD and D3 (96 atoms): 142 s on 16 vCPUs (AMD EPYC).", "r²SCAN+rVV10 potentials and edges of a bulk crystal in our DFT code (3 atoms): 5 s on 16 vCPUs (AMD EPYC).", "HSE06 band edges of a bulk crystal in our DFT code (3 atoms): 17 s on 16 vCPUs (AMD EPYC).", "r²SCAN+rVV10 relaxation of a slab in our DFT code, 3 runs (30 to 96 atoms): 39 to 264 s each on 16 vCPUs (AMD EPYC, Intel Xeon).", "r²SCAN+rVV10 single point of a slab in our DFT code, 3 runs (30 to 96 atoms): 32 to 220 s each on 16 vCPUs (AMD EPYC)."]}